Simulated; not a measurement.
{"series": "The (111) films of RhAl (CsCl type) with both faces ending in Al", "what_changes": "the thickness", "about": "These values are gathered from the members' own records, and the series may have further members that aren't given here. A pair of members is compared in the methods that have both. The methods disagree on it if two put it in opposite orders, each by more than any stated margin, and it's otherwise too close to tell if one is within that margin. Signs are counted likewise. A percentage is null where the mean size is within the margin. Agreement between methods doesn't show that they're right.", "quantities": [{"quantity": "the ballistic conductance per area along [10-1], in 1/(fΩ m²)", "methods_and_checks": ["Plane-wave DFT in VASP, for perfect, free-standing cuts through the crystal, relaxed in r²SCAN in their shortest repeat, and scaled to each other method's lattice. PBEsol+SOC has spin–orbit coupling. Sizes are nominal. The ballistic conductance counts the open channels at 300 K, and isn't a resistivity. It hasn't been checked against measurements."], "members": [{"member": "0.43 nm, of Al3Rh2", "r²SCAN": 0.579, "PBEsol": 0.595, "RPBE": 0.544, "PBEsol+SOC": 0.584}, {"member": "0.77 nm, of Al5Rh4", "r²SCAN": 0.576, "PBEsol": 0.578, "RPBE": 0.56, "PBEsol+SOC": 0.563}, {"member": "1.12 nm, of Al7Rh6", "r²SCAN": 0.602, "PBEsol": 0.604, "RPBE": 0.585, "PBEsol+SOC": 0.587}, {"member": "1.80 nm, of Al11Rh10", "r²SCAN": 0.447, "PBEsol": 0.456, "RPBE": 0.449, "PBEsol+SOC": 0.458}, {"member": "3.01 nm, of Al18Rh17", "r²SCAN": 0.364, "PBEsol": 0.374, "RPBE": 0.371, "PBEsol+SOC": 0.376}], "agreement": {"margin": 0.01, "all methods": {"on_each_member's_sign": {"agree": 5, "disagree": 0}, "on_each_pair's_order": {"agree": 8, "disagree": 1, "too_close_to_tell": 1}}, "PBEsol against r²SCAN": {"on_each_member's_sign": {"agree": 5, "disagree": 0}, "on_each_pair's_order": {"agree": 8, "disagree": 0, "too_close_to_tell": 2}, "mean_difference": 0.0078, "mean_absolute_difference_as_percent_of_the_mean_size": 1.5, "mean_absolute_difference_in_changes_between_members_as_percent_of_their_mean_size": 5.9}, "RPBE against r²SCAN": {"on_each_member's_sign": {"agree": 5, "disagree": 0}, "on_each_pair's_order": {"agree": 9, "disagree": 0, "too_close_to_tell": 1}, "mean_difference": -0.0118, "mean_absolute_difference_as_percent_of_the_mean_size": 3.0, "mean_absolute_difference_in_changes_between_members_as_percent_of_their_mean_size": 16.9}, "PBEsol+SOC against r²SCAN": {"on_each_member's_sign": {"agree": 5, "disagree": 0}, "on_each_pair's_order": {"agree": 8, "disagree": 0, "too_close_to_tell": 2}, "mean_difference": 0.0, "mean_absolute_difference_as_percent_of_the_mean_size": 2.2, "mean_absolute_difference_in_changes_between_members_as_percent_of_their_mean_size": 12.8}}}, {"quantity": "the ballistic conductance per area along [1-21], in 1/(fΩ m²)", "methods_and_checks": ["Plane-wave DFT in VASP, for perfect, free-standing cuts through the crystal, relaxed in r²SCAN in their shortest repeat, and scaled to each other method's lattice. PBEsol+SOC has spin–orbit coupling. Sizes are nominal. The ballistic conductance counts the open channels at 300 K, and isn't a resistivity. It hasn't been checked against measurements."], "members": [{"member": "0.43 nm, of Al3Rh2", "r²SCAN": 0.583, "PBEsol": 0.601, "RPBE": 0.549, "PBEsol+SOC": 0.59}, {"member": "0.77 nm, of Al5Rh4", "r²SCAN": 0.579, "PBEsol": 0.585, "RPBE": 0.566, "PBEsol+SOC": 0.57}, {"member": "1.12 nm, of Al7Rh6", "r²SCAN": 0.593, "PBEsol": 0.596, "RPBE": 0.577, "PBEsol+SOC": 0.584}, {"member": "1.80 nm, of Al11Rh10", "r²SCAN": 0.448, "PBEsol": 0.459, "RPBE": 0.452, "PBEsol+SOC": 0.461}, {"member": "3.01 nm, of Al18Rh17", "r²SCAN": 0.368, "PBEsol": 0.378, "RPBE": 0.374, "PBEsol+SOC": 0.381}], "agreement": {"margin": 0.01, "all methods": {"on_each_member's_sign": {"agree": 5, "disagree": 0}, "on_each_pair's_order": {"agree": 8, "disagree": 1, "too_close_to_tell": 1}}, "PBEsol against r²SCAN": {"on_each_member's_sign": {"agree": 5, "disagree": 0}, "on_each_pair's_order": {"agree": 8, "disagree": 0, "too_close_to_tell": 2}, "mean_difference": 0.0096, "mean_absolute_difference_as_percent_of_the_mean_size": 1.9, "mean_absolute_difference_in_changes_between_members_as_percent_of_their_mean_size": 6.0}, "RPBE against r²SCAN": {"on_each_member's_sign": {"agree": 5, "disagree": 0}, "on_each_pair's_order": {"agree": 8, "disagree": 0, "too_close_to_tell": 2}, "mean_difference": -0.0106, "mean_absolute_difference_as_percent_of_the_mean_size": 2.8, "mean_absolute_difference_in_changes_between_members_as_percent_of_their_mean_size": 17.1}, "PBEsol+SOC against r²SCAN": {"on_each_member's_sign": {"agree": 5, "disagree": 0}, "on_each_pair's_order": {"agree": 8, "disagree": 0, "too_close_to_tell": 2}, "mean_difference": 0.003, "mean_absolute_difference_as_percent_of_the_mean_size": 2.0, "mean_absolute_difference_in_changes_between_members_as_percent_of_their_mean_size": 11.3}}}, {"quantity": "the excess energy over the bulk and any surplus element, for the nominal surface, as a mean of both faces, in J/m²", "methods_and_checks": ["Plane-wave DFT in VASP, for perfect, free-standing cuts through the crystal, relaxed in r²SCAN in their shortest repeat, and scaled to each other method's lattice. PBEsol+SOC has spin–orbit coupling. Sizes are nominal. The ballistic conductance counts the open channels at 300 K, and isn't a resistivity. It hasn't been checked against measurements."], "members": [{"member": "0.43 nm, of Al3Rh2", "r²SCAN": 1.75, "PBEsol": 1.79, "RPBE": 1.44}, {"member": "0.77 nm, of Al5Rh4", "r²SCAN": 1.63, "PBEsol": 1.68, "RPBE": 1.35}, {"member": "1.12 nm, of Al7Rh6", "r²SCAN": 1.65, "PBEsol": 1.69, "RPBE": 1.36}, {"member": "1.80 nm, of Al11Rh10", "r²SCAN": 1.61, "PBEsol": 1.66, "RPBE": 1.34}, {"member": "3.01 nm, of Al18Rh17", "r²SCAN": 1.59, "PBEsol": 1.64, "RPBE": 1.32}], "agreement": {"margin": 0.03, "all methods": {"on_each_member's_sign": {"agree": 5, "disagree": 0}, "on_each_pair's_order": {"agree": 5, "disagree": 0, "too_close_to_tell": 5}}, "PBEsol against r²SCAN": {"on_each_member's_sign": {"agree": 5, "disagree": 0}, "on_each_pair's_order": {"agree": 6, "disagree": 0, "too_close_to_tell": 4}, "mean_difference": 0.046, "mean_absolute_difference_as_percent_of_the_mean_size": 2.8, "mean_absolute_difference_in_changes_between_members_as_percent_of_their_mean_size": 8.3}, "RPBE against r²SCAN": {"on_each_member's_sign": {"agree": 5, "disagree": 0}, "on_each_pair's_order": {"agree": 5, "disagree": 0, "too_close_to_tell": 5}, "mean_difference": -0.284, "mean_absolute_difference_as_percent_of_the_mean_size": 17.3, "mean_absolute_difference_in_changes_between_members_as_percent_of_their_mean_size": 27.8}}}]}